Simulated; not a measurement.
{"reaction": "CrO2Cl2 + AlI3 → CrO2ClI + AlClI2", "what": "Exchange of ligands in the gas: Cl on Cr changes places with I on the Al of AlI3.", "about": "One reaction of two uncharged molecules in the gas. The first is a precursor for atomic layer or chemical vapour deposition, a fragment of one or the product of its earlier exchanges, and the other a co-reactant, etchant, by-product or radical that it may meet. Such reactions run where doses overlap, and are only analogues of those on a surface. The reaction was listed by rule, so the same pair may react faster in another way, and its molecules may never have been made. Each is taken as a monomer, though some, such as BH3 and many of Al's, dimerise. Formulas show which atoms are joined, and no multiple bonds.", "method": {"program": "PySCF 2.15.1, in Gaussian basis sets with density fitting. Elements beyond Kr have scalar-relativistic core potentials, and lighter ones no relativity.", "search": "The learned potential OrbMol-v2 searched each molecule's shapes, conformers and spins. It sought the path from random guesses with the bonds half made, and by drawing the free molecules together, and followed each saddle down on both sides. Isomers of one complex are taken to interconvert freely.", "structures": "The lowest few forms of each molecule and the lowest path's saddles were relaxed in ωB97X-D3(BJ), in def2-TZVP with def2-SVP on C and H. So were that path's intermediates, and the reactants' complex and the deepest one where the potential binds them by over 34 kJ/mol, in one whole spin. That functional also gave the harmonic vibrations (by finite differences), the dipoles, the Mayer bond orders and the Hirshfeld charges, whose free atoms are spherical, spin-restricted Hartree–Fock ones.", "energies": "Single points on those structures in def2-TZVPD, with no counterpoise correction. ωB97M-V is the main method, and each molecule has the spin that is lowest in it. Open shells are unrestricted, and so is a singlet saddle, pair's complex or molecule with a partly filled d shell, where ωB97X-D3(BJ) finds that lower. Those states were tested for stability only in that functional, from which the others start. The d⁰ molecules of Cr, Ru and Os were tested too, unless a doubt says otherwise, but are taken as open shells only where all four functionals prefer that by 8 kJ/mol or more, since exact exchange favours it. Other singlet molecules are restricted and untested. r²SCAN has no exact exchange, and usually puts barriers too low. Spin–orbit coupling is left out, but for the levels of free O, OH and halogen atoms, which are from separate first-order PBE0 runs in our DFT code.", "CCSD(T)": "On restricted Hartree–Fock orbitals with a frozen core, in def2-TZVPP, plus MP2's change on going to def2-QZVPP. It isn't extrapolated to a complete basis. Transition metals' outer s and p shells, and the d shells of Ga to Br and In to I, are correlated in these valence bases with no counterpoise correction, which overbinds their saddles and complexes (by up to 26 kJ/mol, or 39%, in a few tests in MP2).", "thermal_terms": "Ideal gases at 1 bar, of rigid rotors with unscaled harmonic vibrations, each in one conformer. The entropy of modes under about 100 cm⁻¹ is damped by Grimme's formula. All the methods share these terms.", "rates": "Transition-state theory from the free reactants over each saddle, with Eckart's tunnelling. That is in series with their meeting, as hard spheres 5 Å across, and with the products' parting, by detailed balance with such a meeting (or for a single product, with its falling apart at kT/h). They're forward rates, in the limit of high pressure, with any complex in a steady state. An error of 10 kJ/mol changes one eightfold at 300 °C. The shared entropies' error can be tenfold too, and isn't in the spread."}, "known_errors": ["Against measurements on small molecules, ωB97M-V missed three of our five marks. Its reaction enthalpies are off by 7 kJ/mol on average (8%) in 27 cases with no transition metal, which passed, and by 20 (24%) in 14 with one, which missed. Its 16 rates of abstraction are off threefold on average, which passed. Its 12 other rates are off twentyfold, and their changes between like cases by 106%, which missed. The worst are its only two of transition metals: Ti(NMe2)4 with NH3 is ten million times too slow, for no known reason, and Fe(CO)4 with H2, which changes spin, 20,000 times too fast. Its 20 activation energies are off by 7 kJ/mol (42%), which missed. In that order CCSD(T), which lacks that Ti case, is off by 6%, 16%, elevenfold, eightfold and 21%. Four more cases have no calculated rate. Nearly all the rates are of silanes and germanes, and none is of Mo, W, Ru, Rh or Ir, nor of an exchange between centres, a silylation, an addition to an oxo or a transfer of O.", "In 47 random cases with a rate, most of them small, a separate search from other random starts gave one over ten times higher in 1 (2%), by 300,000 times, and over ten times lower in 2.", "DFT refines only the potential's lowest saddle for a stage, unless that fails. "], "molecules": {"CrO2Cl2": {"spin": "singlet", "reacting_bonds": ["Cr–Cl 2.11 Å, order 1.05"], "charges_e": ["Cr +0.70"], "dipole_D": 0.34, "symmetry_number": 2}, "AlI3": {"spin": "singlet", "reacting_bonds": ["Al–I 2.43 Å, order 1.29"], "charges_e": ["Al +0.35"], "dipole_D": 0.01, "symmetry_number": 6}, "CrO2ClI": {"spin": "singlet", "reacting_bonds": ["Cr–I 2.45 Å, order 1.16"], "charges_e": ["Cr +0.63"], "dipole_D": 1.09, "symmetry_number": 1}, "AlClI2": {"spin": "singlet", "reacting_bonds": ["Al–Cl 2.07 Å, order 1.26"], "charges_e": ["Al +0.41"], "dipole_D": 0.55, "symmetry_number": 2}}, "reaction_enthalpy_at_298_K_kJ_mol": {"ωB97M-V": -21.5, "PW6B95-D3(BJ)": -23.0, "PBE0-D3(BJ)": -20.1, "r²SCAN-D4": -21.3, "CCSD(T)": -22.6, "range": "2.9 kJ/mol, 13% of their mean size", "signs": "agree"}, "of_which_zero_point_kJ_mol": -0.3, "reaction_entropy_at_298_K_J_mol_K": 18.7, "ωB97M-V_reaction_free_energy_at_1_bar_kJ_mol": {"100 °C": -28.6, "200 °C": -30.6, "300 °C": -32.7, "400 °C": -34.9}, "paths": [{"whole_spin": "singlet", "tries": 240, "path": "The lowest that one search found. A lower one may exist.", "another_search": "Those tries were in two searches, and the other's path is 4.7 powers of ten slower at 300 °C in ωB97M-V.", "stages": [{"no_barrier": "On the potential the free reactants can fall together into the products' complex with no barrier. ωB97X-D3(BJ) single points at 21 places on that approach, from +6 to -63 kJ/mol over those molecules in their lowest spins, show none over 4 kJ/mol, though one between two of them wouldn't show, and that functional and basis tend to bind more than ωB97M-V does."}], "lowest_complexes_found": [{"what": "the products' complex", "enthalpy_over_the_free_reactants_at_298_K_kJ_mol": {"ωB97M-V": -89.3, "PW6B95-D3(BJ)": -113.4, "PBE0-D3(BJ)": -108.4, "r²SCAN-D4": -119.8, "range": "30.5 kJ/mol, 28% of their mean size", "signs": "agree"}, "entropy_at_298_K_J_mol_K": -162.9, "parting": ["Cr–Cl 4.70 Å, order 0.00", "Al–I 4.41 Å, order 0.00"], "forming": ["Cr–I 2.40 Å, order 1.34", "Al–Cl 2.09 Å, order 1.21"], "other_bonds_between_the_two": ["O–Al 1.91 Å, order 0.54"], "charge_on_the_first_reactants_atoms_e": -0.1}, {"what": "the reactants' complex", "enthalpy_over_the_free_reactants_at_298_K_kJ_mol": {"ωB97M-V": -54.5, "PW6B95-D3(BJ)": -68.9, "PBE0-D3(BJ)": -66.9, "r²SCAN-D4": -78.4, "range": "23.9 kJ/mol, 36% of their mean size", "signs": "agree"}, "entropy_at_298_K_J_mol_K": -164.3, "parting": ["Cr–Cl 2.08 Å, order 1.14", "Al–I 2.47 Å, order 1.15"], "forming": ["Cr–I 3.98 Å, order 0.07", "Al–Cl 4.64 Å, order 0.00"], "other_bonds_between_the_two": ["O–Al 1.96 Å, order 0.48"], "charge_on_the_first_reactants_atoms_e": 0.2}]}], "rates": {"caution": "Some of these results are doubtful; see the notes after them.", "no_saddle": "The methods enter only by the reaction's free energy, so their agreement says nothing of the rate's error.", "°C": [100, 200, 300, 400], "log10_rate_constant_cm3_per_molecule_and_s": {"hard spheres": [-9.7, -9.6, -9.6, -9.6]}, "ωB97M-V_log10_chance_per_collision": [0.0, 0.0, 0.0, 0.0], "ωB97M-V_limited_at_300_°C_by": "the reactants' meeting, so this is only a ceiling, and the need to line up can make the real rate far lower", "notes_on_the_results": {"caution": ["The other search's path has a saddle, whose enthalpy in ωB97M-V is -15 kJ/mol over the free reactants, and gives a log10 rate constant of -14.3 at 300 °C. The path here may go through as narrow a pass, whose entropy its ceiling leaves out, so the real rate may be as low as that."]}}, "doubts": ["Some of these results are doubtful; see the notes after them."], "notes_on_the_results": {"doubts": ["The other search's path has a saddle, whose enthalpy in ωB97M-V is -15 kJ/mol over the free reactants, and gives a log10 rate constant of -14.3 at 300 °C. The path here may go through as narrow a pass, whose entropy its ceiling leaves out, so the real rate may be as low as that."]}, "run_times": ["search over shapes, conformers and spins, with the learned potential OrbMol-v2, 4 runs (4 to 5 atoms): 13 to 25 s each on 4 vCPUs (AMD EPYC, Intel Xeon).", "ωB97X-D3(BJ) relaxations and vibrations, and single points in four functionals, in PySCF, 6 runs (4 to 5 atoms): 91 to 5,005 s each on 8 vCPUs (AMD EPYC, Intel Xeon).", "search for a reaction's path, with the learned potential OrbMol-v2, 2 runs (9 atoms): 204 to 507 s each on 16 vCPUs (AMD EPYC).", "ωB97X-D3(BJ) saddle search and vibrations, and single points in four functionals, in PySCF (9 atoms): 4,633 s on 16 vCPUs (Intel Xeon).", "ωB97X-D3(BJ) relaxation of a complex, its vibrations, and single points in four functionals, in PySCF, 4 runs (9 atoms): 1,614 to 3,717 s each on 16 vCPUs (AMD EPYC).", "CCSD(T) in a triple-zeta basis, and MP2 in that and a quadruple-zeta one, in PySCF (9 atoms): 9,017 s on 32 vCPUs (Intel Xeon).", "ωB97X-D3(BJ) single points along a path, in PySCF (9 atoms): 804 s on 16 vCPUs (AMD EPYC).", "CCSD(T) in a triple-zeta basis, and MP2 in that and a quadruple-zeta one, in PySCF, 4 runs (4 to 5 atoms): 207 to 498 s each on 8 vCPUs (AMD EPYC)."]}